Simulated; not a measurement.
{"series": "Selective deposition: HfCl₄ [hafnium tetrachloride] on a layer of Et₂S [diethyl sulfide] on each surface", "what_changes": "the surface", "about": "These values are gathered from the members' own records, and the series may have further members that aren't given here. A pair of members is compared in the methods that have both. The methods disagree on it if two put it in opposite orders, each by more than any stated margin, and it's otherwise too close to tell if one is within that margin. Signs are counted likewise. A percentage is null where the mean size is within the margin. Agreement between methods doesn't show that they're right.", "quantities": [{"quantity": "the whole precursor's adsorption energy on the full layer, in eV", "methods_and_checks": ["Plane-wave PAW DFT on slabs in the DFT code. Learned potentials proposed the structures, r²SCAN+rVV10 converged them, and any other method is a single point on those. Energies have no zero-point terms. Each member has the fastest of its searched reactions, by transition-state theory at 250 °C and 10 Pa, so the sort can change along the series. A product can fall back until its by-product leaves, or until a further step uses it up, which is assumed to take a second. An H atom that splits off an arriving molecule on a metal is assumed not to return. The layer is one packing in a small periodic cell, on an ideal slab, and a missing molecule repeats in every cell. A real layer has a range of gaps, and boundaries and dirt, and can spread aside to make room. A co-reactant can also change it, as by hydrolysing a silane's remaining ligands. So these numbers don't say whether a real film grows. No barrier in a layer has been checked against a measurement. Forty cases on layers were searched again, from another seed and with twice the effort. In r²SCAN+rVV10, 76 bound states moved by 0.06 eV on average (5% of the binding), and three were lower by 0.2 to 0.9 eV. 126 reactions' tops moved by 0.15 eV (13% of their mean distance from the gas's level): 12 were lower by 0.2 to 1.3 eV, and 14 higher by 0.2 to 1.0. So the fastest rate at 250 °C moved over a hundredfold on 17 of 75 faces. Both searches share their potentials and their rules for sites, and can miss the same path. These are calculated steps on ideal slabs, and no forecast of whether or where a film grows, even where the methods agree. A rule that we built on such steps called 22 of 50 published cases of selective deposition rightly (44%), where always saying “no selectivity” gets 25."], "members": [{"member": "bare Cu(111)", "r²SCAN+rVV10": -1.12, "rev-vdW-DF2": -0.7, "optB88-vdW": -0.84}, {"member": "bare Ru(0001)", "r²SCAN+rVV10": -1.71, "rev-vdW-DF2": -1.4, "optB88-vdW": -1.57}]}, {"quantity": "the energy of the fastest reaction's top on the full layer, from the reactants, in eV", "methods_and_checks": ["Plane-wave PAW DFT on slabs in the DFT code. Learned potentials proposed the structures, r²SCAN+rVV10 converged them, and any other method is a single point on those. Energies have no zero-point terms. Each member has the fastest of its searched reactions, by transition-state theory at 250 °C and 10 Pa, so the sort can change along the series. A product can fall back until its by-product leaves, or until a further step uses it up, which is assumed to take a second. An H atom that splits off an arriving molecule on a metal is assumed not to return. The layer is one packing in a small periodic cell, on an ideal slab, and a missing molecule repeats in every cell. A real layer has a range of gaps, and boundaries and dirt, and can spread aside to make room. A co-reactant can also change it, as by hydrolysing a silane's remaining ligands. So these numbers don't say whether a real film grows. No barrier in a layer has been checked against a measurement. Forty cases on layers were searched again, from another seed and with twice the effort. In r²SCAN+rVV10, 76 bound states moved by 0.06 eV on average (5% of the binding), and three were lower by 0.2 to 0.9 eV. 126 reactions' tops moved by 0.15 eV (13% of their mean distance from the gas's level): 12 were lower by 0.2 to 1.3 eV, and 14 higher by 0.2 to 1.0. So the fastest rate at 250 °C moved over a hundredfold on 17 of 75 faces. Both searches share their potentials and their rules for sites, and can miss the same path. These are calculated steps on ideal slabs, and no forecast of whether or where a film grows, even where the methods agree. A rule that we built on such steps called 22 of 50 published cases of selective deposition rightly (44%), where always saying “no selectivity” gets 25."], "members": [{"member": "bare Cu(111)", "note": "HfCl₄ → HfCl₃* + Cl*. Somewhere on its path inhibitors have moved across the face, with no barrier calculated for that.", "r²SCAN+rVV10": -0.85, "rev-vdW-DF2": -0.38, "optB88-vdW": -0.47}, {"member": "bare Ru(0001)", "note": "HfCl₄ → HfCl₃* + Cl*. Somewhere on its path inhibitors have moved across the face, with no barrier calculated for that.", "r²SCAN+rVV10": -0.85, "rev-vdW-DF2": -0.63, "optB88-vdW": -0.86}]}, {"quantity": "the whole precursor's adsorption energy on the layer with one molecule missing, in eV", "methods_and_checks": ["Plane-wave PAW DFT on slabs in the DFT code. Learned potentials proposed the structures, r²SCAN+rVV10 converged them, and any other method is a single point on those. Energies have no zero-point terms. Each member has the fastest of its searched reactions, by transition-state theory at 250 °C and 10 Pa, so the sort can change along the series. A product can fall back until its by-product leaves, or until a further step uses it up, which is assumed to take a second. An H atom that splits off an arriving molecule on a metal is assumed not to return. The layer is one packing in a small periodic cell, on an ideal slab, and a missing molecule repeats in every cell. A real layer has a range of gaps, and boundaries and dirt, and can spread aside to make room. A co-reactant can also change it, as by hydrolysing a silane's remaining ligands. So these numbers don't say whether a real film grows. No barrier in a layer has been checked against a measurement. Forty cases on layers were searched again, from another seed and with twice the effort. In r²SCAN+rVV10, 76 bound states moved by 0.06 eV on average (5% of the binding), and three were lower by 0.2 to 0.9 eV. 126 reactions' tops moved by 0.15 eV (13% of their mean distance from the gas's level): 12 were lower by 0.2 to 1.3 eV, and 14 higher by 0.2 to 1.0. So the fastest rate at 250 °C moved over a hundredfold on 17 of 75 faces. Both searches share their potentials and their rules for sites, and can miss the same path. These are calculated steps on ideal slabs, and no forecast of whether or where a film grows, even where the methods agree. A rule that we built on such steps called 22 of 50 published cases of selective deposition rightly (44%), where always saying “no selectivity” gets 25."], "members": [{"member": "bare Cu(111)", "r²SCAN+rVV10": -1.58, "rev-vdW-DF2": -1.1, "optB88-vdW": -1.23}, {"member": "bare Ru(0001)", "r²SCAN+rVV10": -2.92, "rev-vdW-DF2": -2.44, "optB88-vdW": -2.53}]}, {"quantity": "the energy of the fastest reaction's top on the layer with one molecule missing, from the reactants, in eV", "methods_and_checks": ["Plane-wave PAW DFT on slabs in the DFT code. Learned potentials proposed the structures, r²SCAN+rVV10 converged them, and any other method is a single point on those. Energies have no zero-point terms. Each member has the fastest of its searched reactions, by transition-state theory at 250 °C and 10 Pa, so the sort can change along the series. A product can fall back until its by-product leaves, or until a further step uses it up, which is assumed to take a second. An H atom that splits off an arriving molecule on a metal is assumed not to return. The layer is one packing in a small periodic cell, on an ideal slab, and a missing molecule repeats in every cell. A real layer has a range of gaps, and boundaries and dirt, and can spread aside to make room. A co-reactant can also change it, as by hydrolysing a silane's remaining ligands. So these numbers don't say whether a real film grows. No barrier in a layer has been checked against a measurement. Forty cases on layers were searched again, from another seed and with twice the effort. In r²SCAN+rVV10, 76 bound states moved by 0.06 eV on average (5% of the binding), and three were lower by 0.2 to 0.9 eV. 126 reactions' tops moved by 0.15 eV (13% of their mean distance from the gas's level): 12 were lower by 0.2 to 1.3 eV, and 14 higher by 0.2 to 1.0. So the fastest rate at 250 °C moved over a hundredfold on 17 of 75 faces. Both searches share their potentials and their rules for sites, and can miss the same path. These are calculated steps on ideal slabs, and no forecast of whether or where a film grows, even where the methods agree. A rule that we built on such steps called 22 of 50 published cases of selective deposition rightly (44%), where always saying “no selectivity” gets 25."], "members": [{"member": "bare Cu(111)", "note": "HfCl₄ → HfCl₃* + Cl*. Somewhere on its path inhibitors have moved across the face, with no barrier calculated for that.", "r²SCAN+rVV10": -1.43, "rev-vdW-DF2": -0.88, "optB88-vdW": -0.97}, {"member": "bare Ru(0001)", "note": "HfCl₄ → HfCl₃* + Cl*.", "r²SCAN+rVV10": -2.67, "rev-vdW-DF2": -2.17, "optB88-vdW": -2.23}]}]}